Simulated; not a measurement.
{"formula": "CsCu2F7", "space_group": "C2/c", "property": "orbital make-up of the electronic states", "method": {"name": "r²SCAN, with Löwdin's projections of the states", "program": "our DFT code", "known_error": "In our tests on 61 crystals, our DFT code and VASP agreed within 0.05 eV on a centre and 1 point on a share nine times in ten, but another choice of orbitals often changes a share by 10 to 60% of itself, and typically moves a centre by 0.1 eV, or by 0.3 for an early metal's d and 0.7 for a metal's p."}, "notes": ["Our DFT code projects the states on free atoms' orbitals, made orthogonal by Löwdin's method, and our own script averages over energy, so counts and shares are approximate.", "A shell's centre is the mean energy of the middle 80% of its filled states, over all its element's atoms, and its marks are the means around their 10% and 90% points. Its count includes its share of the bonds, so a formally empty shell has one too.", "What a shell has below the lowest energy that is counted, as in the 2s bands of N, O and F, is left out, so its count can be short.", "Energies are from the valence-band top, and states are counted down to −12 eV, or −17 for Cs 5p. A shell may have gaps between its marks, so its centre is a mean and needn't be a level. Weight in a distant band can pull a mark far out, and the centre too.", "The shares of the highest filled and the lowest empty state are means over any states that are degenerate with them. Those within 0.3 eV can differ, since a flatter band nearby can outweigh that state.", "The rest of the states lies in shells that aren't named, such as most elements' outer s, or in no orbital, as between the atoms. Most metals' empty p shells aren't projected on, so their neighbours' counts and shares take in part of that weight.", "The empty d shell of Cs isn't projected on, so the other atoms' shares take in part of that weight.", "These states are calculated without spin–orbit coupling, which would split Cs 5p.", "The remaining notes are on the crystal's structure and ground state.", "In our tests on oxides and fluorides of Cu or Ag that is beyond divalent, the gap in r²SCAN was typically 45 to 65% narrower than HSE06's, which may itself be too wide."], "values": {"filled_shells": {"Cs 5p": {"electrons_per_atom": 6.0, "centre_eV": -4.1, "lower_mark_eV": -4.9, "upper_mark_eV": -2.7}, "Cu 3d": {"electrons_per_atom": 8.8, "centre_eV": -2.43, "lower_mark_eV": -5.1, "upper_mark_eV": -0.4}, "F 2p": {"electrons_per_atom": 5.6, "centre_eV": -2.48, "lower_mark_eV": -5.0, "upper_mark_eV": -0.6}}, "shares_within_0.3_eV_of_the_valence_band_top_percent": {"Cu 3d": 51, "F 2p": 47, "the rest": 3}, "shares_within_0.3_eV_of_the_conduction_band_bottom_percent": {"F 2p": 49, "Cu 3d": 47, "the rest": 4}, "shares_of_the_highest_filled_state_percent": {"Cu 3d": 50, "F 2p": 47, "the rest": 2}, "shares_of_the_lowest_empty_state_percent": {"F 2p": 49, "Cu 3d": 47, "the rest": 4}}, "structure": {"cell": {"a": 10.828, "b": 10.242, "c": 6.382, "beta": 119.38}, "sites": [["Cs", "4e", 0, 0.1935, 0.25], ["Cu", "8f", 0.1774, 0.3922, 0.8717], ["F", "4e", 0, 0.6806, 0.25], ["F", "8f", 0.1271, 0.4753, 0.4859], ["F", "8f", 0.1529, 0.0453, 0.0131], ["F", "8f", 0.2285, 0.2517, 0.7733]], "relaxed_in": "r²SCAN", "starting_structure": "a guess, made by putting other elements into another crystal's structure, and relaxing or resizing it with learned potentials"}, "ground_state": {"method": "r²SCAN", "program": "our DFT code", "energy_above_hull_meV_per_atom": 66, "magnetic_order": "none"}, "notes_on_the_results": {"notes": ["The highest energy at which Cs 5p holds most of the states is −4.24 eV, with no empty range between that and the next filled states."]}, "run_times": {"this_property": ["Our DFT code, r²SCAN single point with density of states (20 atoms, 80 k-points, 640-point k-mesh for the density of states): 78 s on 16 vCPUs (Intel Xeon)."]}}